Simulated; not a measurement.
{"material": "Fm-3m K₂Se(111) on R-3c RhF₃(01-12)", "family": "junctions of semiconductors and insulators", "design": {"substrate": "RhF3", "film": "K2Se", "fit": 1}, "method": "One abrupt interface between two stoichiometric slabs in vacuum, at 0 K, with the film strained to the substrate. Indices are on the axes of each space group's standard setting. Each crystal was relaxed beforehand in r²SCAN+rVV10 in VASP. The learned potential PET-MAD ranked its faces and endings, and with D3 chose the arrangement, and but for magnetic metals and some other magnets set the film's thinning and inner displacements and each slab's far face, which DFT holds as they are. r²SCAN+rVV10 in our DFT code (PAW, 480 eV, dipole correction) relaxed up to 6 Å on each side of the interface, and the same atoms of each slab alone, for up to three pairs of endings. The values are those of the pair with the highest work of separation less the cost of its two cuts, which is the potential's less what the bare slabs gain in DFT. Band edges are those of the unstrained bulk crystals in HSE06, plus any spin–orbit shift from r²SCAN in VASP, lined up by the atoms' potentials in each slab's middle, and followed to the interface along any field there.", "check_against_measurements": {"summary": "The valence offsets were compared with published measurements on 103 pairs, whatever face was measured, and the conduction offsets on 40, many of them derived from measured gaps. They were 0.91 and 0.93 eV off (root mean square). Half of the valence offsets were within 0.38 eV, but 19 missed by over 1 eV, and the worst by 3.9 eV. Sorted afterwards, those with a face that is said to be made neutral by a partly filled plane, or with a warning of a field, did no better than predicting no change, and those with a gap of over 6 eV were about 1.2 eV off. The work and the dipole are unchecked. About a fifth of the library was added after this comparison: most of its magnets, ordered alloys and semimetals, every crystal of over 24 atoms, and those with Pr, Nd or a noble gas.", "properties": {"valence offset": {"bar": "missed, with a mean error in a change of 0.92 eV, against a bar of 0.35 and 1.76 for predicting no change", "least_change_taken_as_resolved": "0.95 eV"}, "conduction offset": {"bar": "missed, with a mean error in a change of 0.70 eV, against a bar of 0.35 and 1.42 for predicting no change", "least_change_taken_as_resolved": "0.95 eV"}}}, "known_limit": "Our DFT code often warns that a k-mesh, which is shifted off Γ, lacks the crystal's symmetry. For 107 bulk crystals with that warning, the HSE06 gaps were within 0.1 eV of VASP's. Its effect on the slabs is untested.", "warnings": ["Nothing tests how far the two crystals would react in time, or whether this interface could be grown. Other faces, endings or oxygen contents can give very different values."], "caution": "Some of these results are doubtful; see the notes after them.", "substrate": {"formula": "RhF3", "space_group": "R-3c", "lattice_lengths_A": [4.837, 4.837, 13.542], "face": "(01-12)", "cells_in_the_ending": 1, "outer_planes_before_relaxing": "F, F₂ at 1.2 Å, Rh₂ at 1.8 Å, F₂ at 2.4 Å (the cut goes through a plane of F₂, and leaves it partly filled, with F)", "on_the_relaxed_bare_face": "each element's outermost atom lies at a depth of 0.0 Å for F and 1.7 Å for Rh", "hse06_gap_eV": 3.2, "r2scan_rvv10_gap_without_spin_orbit_coupling_eV": 1.43, "spin_orbit_coupling_included": true, "bare_ionisation_energy_eV": 9.55, "bare_electron_affinity_eV": 6.35}, "film": {"formula": "K2Se", "space_group": "Fm-3m", "lattice_lengths_A": [7.636, 7.636, 7.636], "face": "(111)", "cells_in_the_ending": 1, "outer_planes_before_relaxing": "K, Se at 1.1 Å, K at 2.2 Å", "on_the_relaxed_bare_face": "each element's outermost atom lies at a depth of 0.0 Å for K and 1.1 Å for Se", "note": "The lattice lengths are the unstrained crystal's, and the bare levels the strained film's.", "hse06_gap_eV": 2.96, "r2scan_rvv10_gap_without_spin_orbit_coupling_eV": 2.48, "spin_orbit_coupling_included": true, "bare_ionisation_energy_eV": 3.85, "bare_electron_affinity_eV": 0.89}, "fit": "2 cells of K₂Se(111) on 2 of RhF₃(01-12), with [10-1] along [01-1-1], in 51.4 Å² and 142 atoms; the film is strained by +3.4% and −1.7% in the plane and −0.6% along its normal", "values": {"valence_offset_eV": 0.87, "conduction_offset_eV": 0.63, "work_of_separation_J_per_m2": 1.09, "shortest_distance_across_A": 2.45, "interface_dipole_eV": -4.83, "alignment": "staggered (type II), with the lower conduction edge in RhF₃ and the higher valence edge in K₂Se"}, "standard_errors": {}, "definitions": {"valence_offset_eV": "The film's valence edge less the substrate's.", "conduction_offset_eV": "The film's conduction edge less the substrate's.", "work_of_separation_J_per_m2": "The energy to part the interface into two relaxed slabs, with the film still strained.", "shortest_distance_across_A": "The shortest distance between an atom of the substrate and one of the film.", "interface_dipole_eV": "How far joining raises the film's levels against the substrate's, from where a common vacuum level puts them."}, "search": ["the learned potential PET-MAD, with D3's dispersion, relaxed 32 placings, and has a work of separation of 1.11 J/m² for this one", "RhF₃ ends, before relaxing and in one cell of its face, in F, F₂ at 1.2 Å, Rh₂ at 1.8 Å, F₂ at 2.4 Å (the cut goes through a plane of F₂, and leaves it partly filled, with F)", "K₂Se ends, before relaxing and in one cell of its face, in K, Se at 1.1 Å, K at 2.2 Å"], "other_endings": [], "bonding": "shortest distance across 2.45 Å (K–F, the film's atom first); contacts within 1.17 times their covalent radii and 0.7 Å of both atoms' shortest: K–F 15.6 per nm² at 2.45–2.81 Å, Se–Rh 1.9 per nm² at 2.61 Å, K–Rh 1.9 per nm² at 3.16 Å", "structure": {"cell_A": [[0.0, 5.308, 0.0], [-9.674, 0.0, 0.0], [0.0, 0.0, 60.48]], "symbols": "F F F Rh Rh F F F F F F Rh Rh F F F F F F Rh Rh F F F F F F Rh Rh F F F F F F Rh Rh F F F F F F Rh Rh F F F F F F Rh Rh F F F F F F Rh Rh F F F F F F Rh Rh F F F F F F Rh Rh F F F F F F Rh Rh F F F F F F Rh Rh F F F F F F Rh Rh F F F F F F Rh Rh F F F K Se K K Se K K Se K K Se K K Se K K Se K K Se K K Se K K Se K K Se K", "substrate_atoms": 112, "positions_from_the_learned_potential_A": [[-0.87, 2.93, 7.7], [-3.35, 3.68, 8.74], [-4.12, 1.02, 8.73], [-4.93, 2.7, 9.39], [-2.52, 0.04, 9.4], [-1.7, 1.74, 10.01], [-0.88, 4.41, 10.0], [-3.28, 5.14, 11.2], [-4.04, 2.49, 11.2], [-0.79, 0.55, 12.36], [-1.62, 3.2, 12.37], [-2.42, 4.91, 12.97], [-4.83, 2.25, 12.98], [-4.05, 3.96, 13.59], [-3.21, 1.3, 13.59], [-0.84, 2.03, 14.76], [-1.58, 4.68, 14.76], [-3.21, 2.75, 15.93], [-4.05, 0.09, 15.93], [-4.84, 1.8, 16.54], [-2.42, 4.45, 16.54], [-1.63, 0.85, 17.16], [-0.79, 3.51, 17.16], [-3.25, 4.23, 18.32], [-4.0, 1.58, 18.32], [-0.79, 4.95, 19.49], [-1.63, 2.3, 19.49], [-2.42, 4.0, 20.1], [-4.84, 1.35, 20.1], [-4.05, 3.06, 20.72], [-3.21, 0.4, 20.72], [-0.84, 1.13, 21.88], [-1.58, 3.78, 21.88], [-3.21, 1.85, 23.05], [-4.05, 4.5, 23.05], [-4.84, 0.9, 23.67], [-2.42, 3.55, 23.67], [-1.63, 5.26, 24.28], [-0.79, 2.61, 24.28], [-3.25, 3.33, 25.45], [-4.0, 0.68, 25.45], [-0.79, 4.05, 26.61], [-1.63, 1.4, 26.61], [-2.41, 3.1, 27.21], [-4.85, 0.45, 27.21], [-4.05, 2.16, 27.8], [-3.21, 4.81, 27.8], [-0.77, 0.17, 29.03], [-1.58, 2.85, 28.96], [-3.2, 0.86, 30.04], [-4.15, 3.53, 29.97], [-4.79, 5.23, 30.7], [-2.54, 2.62, 30.67], [-1.73, 4.34, 31.32], [-0.95, 1.7, 31.43], [-4.03, 4.55, 32.39], [-5.71, 2.93, 7.7], [-8.19, 3.68, 8.74], [-8.96, 1.02, 8.73], [-0.1, 2.7, 9.39], [-7.36, 0.04, 9.4], [-6.53, 1.74, 10.01], [-5.72, 4.41, 10.0], [-8.11, 5.14, 11.2], [-8.87, 2.49, 11.2], [-5.63, 0.55, 12.36], [-6.46, 3.2, 12.37], [-7.25, 4.91, 12.97], [-9.67, 2.25, 12.98], [-8.88, 3.96, 13.59], [-8.05, 1.3, 13.59], [-5.67, 2.03, 14.76], [-6.42, 4.68, 14.76], [-8.05, 2.75, 15.93], [-8.88, 0.09, 15.93], [-9.67, 1.8, 16.54], [-7.26, 4.45, 16.54], [-6.46, 0.85, 17.16], [-5.63, 3.51, 17.16], [-8.09, 4.23, 18.32], [-8.84, 1.58, 18.32], [-5.63, 4.95, 19.49], [-6.46, 2.3, 19.49], [-7.26, 4.0, 20.1], [-9.67, 1.35, 20.1], [-8.88, 3.06, 20.72], [-8.05, 0.4, 20.72], [-5.67, 1.13, 21.88], [-6.42, 3.78, 21.88], [-8.05, 1.85, 23.05], [-8.88, 4.5, 23.05], [-9.67, 0.9, 23.67], [-7.26, 3.55, 23.67], [-6.46, 5.26, 24.28], [-5.63, 2.61, 24.28], [-8.09, 3.33, 25.45], [-8.84, 0.68, 25.45], [-5.63, 4.05, 26.61], [-6.46, 1.4, 26.61], [-7.26, 3.1, 27.27], [-9.67, 0.44, 27.24], [-8.87, 2.13, 27.9], [-8.08, 4.78, 27.9], [-5.69, 0.34, 28.99], [-6.57, 2.88, 29.11], [-8.02, 0.95, 30.56], [-8.88, 3.57, 30.57], [-0.04, 0.02, 30.9], [-7.22, 2.67, 31.16], [-6.42, 4.42, 31.47], [-5.47, 1.66, 31.53], [-9.21, 5.24, 32.76], [-1.04, 3.12, 52.78], [-9.09, 0.46, 51.73], [-2.61, 0.47, 50.61], [-9.13, 0.46, 48.42], [-2.65, 0.47, 47.33], [-1.02, 3.12, 46.25], [-2.68, 0.46, 44.04], [-1.04, 3.12, 42.95], [-9.08, 0.46, 41.87], [-1.06, 3.12, 39.66], [-9.1, 0.47, 38.57], [-2.66, 0.48, 37.71], [-9.2, 0.41, 35.18], [-2.59, 0.74, 34.72], [-1.03, 3.27, 33.49], [-5.88, 0.46, 52.78], [-4.25, 3.12, 51.73], [-7.45, 3.12, 50.61], [-4.29, 3.12, 48.42], [-7.49, 3.12, 47.33], [-5.86, 0.46, 46.25], [-7.51, 3.12, 44.04], [-5.88, 0.47, 42.95], [-4.24, 3.12, 41.87], [-5.9, 0.46, 39.66], [-4.26, 3.12, 38.57], [-7.41, 3.06, 37.36], [-4.2, 3.31, 34.88], [-7.53, 2.8, 33.75], [-5.9, 0.28, 33.66]], "relaxed_positions_A": [[-0.87, 2.93, 7.7], [-3.35, 3.68, 8.74], [-4.12, 1.02, 8.73], [-4.93, 2.7, 9.39], [-2.52, 0.04, 9.4], [-1.7, 1.74, 10.01], [-0.88, 4.41, 10.0], [-3.28, 5.14, 11.2], [-4.04, 2.49, 11.2], [-0.79, 0.55, 12.36], [-1.62, 3.2, 12.37], [-2.42, 4.91, 12.97], [-4.83, 2.25, 12.98], [-4.05, 3.96, 13.59], [-3.21, 1.3, 13.59], [-0.84, 2.03, 14.76], [-1.58, 4.68, 14.76], [-3.21, 2.75, 15.93], [-4.05, 0.09, 15.93], [-4.84, 1.8, 16.54], [-2.42, 4.45, 16.54], [-1.63, 0.85, 17.16], [-0.79, 3.51, 17.16], [-3.25, 4.23, 18.32], [-4.0, 1.58, 18.32], [-0.79, 4.95, 19.49], [-1.63, 2.3, 19.49], [-2.42, 4.0, 20.1], [-4.84, 1.35, 20.1], [-4.05, 3.06, 20.72], [-3.21, 0.4, 20.72], [-0.84, 1.13, 21.88], [-1.58, 3.78, 21.88], [-3.21, 1.85, 23.05], [-4.05, 4.5, 23.05], [-4.84, 0.9, 23.67], [-2.42, 3.55, 23.67], [-1.63, 5.26, 24.28], [-0.79, 2.61, 24.28], [-3.25, 3.33, 25.45], [-4.0, 0.68, 25.45], [-0.79, 4.05, 26.61], [-1.63, 1.4, 26.61], [-2.41, 3.1, 27.21], [-4.84, 0.45, 27.21], [-4.05, 2.17, 27.8], [-3.2, 4.81, 27.81], [-0.78, 0.19, 29.01], [-1.57, 2.86, 28.95], [-3.2, 0.87, 30.05], [-4.15, 3.53, 29.97], [-4.79, 5.22, 30.7], [-2.54, 2.62, 30.67], [-1.74, 4.36, 31.29], [-0.92, 1.72, 31.39], [-4.04, 4.54, 32.39], [-5.71, 2.93, 7.7], [-8.19, 3.68, 8.74], [-8.96, 1.02, 8.73], [-0.1, 2.7, 9.39], [-7.36, 0.04, 9.4], [-6.53, 1.74, 10.01], [-5.72, 4.41, 10.0], [-8.11, 5.14, 11.2], [-8.87, 2.49, 11.2], [-5.63, 0.55, 12.36], [-6.46, 3.2, 12.37], [-7.25, 4.91, 12.97], [-9.67, 2.25, 12.98], [-8.88, 3.96, 13.59], [-8.05, 1.3, 13.59], [-5.67, 2.03, 14.76], [-6.42, 4.68, 14.76], [-8.05, 2.75, 15.93], [-8.88, 0.09, 15.93], [-9.67, 1.8, 16.54], [-7.26, 4.45, 16.54], [-6.46, 0.85, 17.16], [-5.63, 3.51, 17.16], [-8.09, 4.23, 18.32], [-8.84, 1.58, 18.32], [-5.63, 4.95, 19.49], [-6.46, 2.3, 19.49], [-7.26, 4.0, 20.1], [-9.67, 1.35, 20.1], [-8.88, 3.06, 20.72], [-8.05, 0.4, 20.72], [-5.67, 1.13, 21.88], [-6.42, 3.78, 21.88], [-8.05, 1.85, 23.05], [-8.88, 4.5, 23.05], [-9.67, 0.9, 23.67], [-7.26, 3.55, 23.67], [-6.46, 5.26, 24.28], [-5.63, 2.61, 24.28], [-8.09, 3.33, 25.45], [-8.84, 0.68, 25.45], [-5.63, 4.05, 26.61], [-6.46, 1.4, 26.61], [-7.26, 3.1, 27.26], [-9.67, 0.44, 27.23], [-8.88, 2.14, 27.88], [-8.07, 4.79, 27.89], [-5.69, 0.33, 28.99], [-6.57, 2.88, 29.1], [-8.03, 0.96, 30.51], [-8.88, 3.58, 30.5], [-0.04, 0.02, 30.86], [-7.23, 2.67, 31.12], [-6.43, 4.43, 31.43], [-5.48, 1.66, 31.51], [-9.18, 5.22, 32.71], [-1.06, 3.12, 52.67], [-9.1, 0.46, 51.62], [-2.63, 0.47, 50.5], [-9.14, 0.46, 48.31], [-2.67, 0.46, 47.23], [-1.04, 3.11, 46.14], [-2.69, 0.46, 43.93], [-1.06, 3.12, 42.85], [-9.1, 0.46, 41.76], [-1.08, 3.11, 39.55], [-9.12, 0.46, 38.46], [-2.66, 0.48, 37.65], [-9.19, 0.4, 35.12], [-2.62, 0.76, 34.63], [-1.03, 3.28, 33.45], [-5.89, 0.46, 52.67], [-4.27, 3.12, 51.62], [-7.47, 3.12, 50.5], [-4.31, 3.11, 48.31], [-7.51, 3.12, 47.23], [-5.87, 0.46, 46.14], [-7.53, 3.11, 43.93], [-5.89, 0.46, 42.85], [-4.26, 3.11, 41.76], [-5.92, 0.46, 39.55], [-4.28, 3.12, 38.46], [-7.45, 3.07, 37.33], [-4.25, 3.31, 34.9], [-7.54, 2.8, 33.71], [-5.91, 0.28, 33.63]], "largest_force_eV_per_A": 0.035}, "notes_on_the_results": {"warnings": ["Alone, the slab of RhF₃ has states deep in its gap, as a face that isn't fully reconstructed does. Its bare levels, the dipole and the work may therefore be far from a real surface's, and so may the line-up where the crystals hardly bond."]}, "run_times": ["structure search with the learned potential PET-MAD and D3 (142 atoms): 268 s on 16 vCPUs (Intel Xeon).", "r²SCAN+rVV10 potentials and edges of a bulk crystal in our DFT code, 2 runs (3 to 8 atoms): 4 to 5 s each on 16 vCPUs (AMD EPYC).", "HSE06 band edges of a bulk crystal in our DFT code, 2 runs (3 to 8 atoms): 6 to 11 s each on 16 vCPUs (AMD EPYC).", "r²SCAN+rVV10 relaxation of a slab in our DFT code, 3 runs (30 to 142 atoms): 29 to 572 s each on 16 vCPUs (Intel Xeon).", "r²SCAN+rVV10 single point of a slab in our DFT code, 3 runs (30 to 142 atoms): 13 to 189 s each on 16 vCPUs (AMD EPYC)."]}